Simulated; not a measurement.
{"step": "Al(acac)Cl* → Al(acac)* + Cl*", "abbreviations": {"acac": "acetylacetonate, C5H7O2"}, "face": "RuAl(110)", "method": "r²SCAN+rVV10 single points in two plane-wave PAW programs, our DFT code and VASP 6.6.1 (at 600 eV, mostly on its GW or hard potentials, with real-space projectors and from a rough start in RPBE), on a saddle and the minima on its two sides, as rev-vdW-DF2 made them from a learned potential's path. They share the slab of 64 atoms, the k-mesh and the smearing. Both values are without spin, so that they can be compared. rev-vdW-DF2 found no moment at the saddle, though r²SCAN may have a lower, magnetic state. The minima needn't be the lowest states of the reactants and products, and a star marks what is adsorbed. This tests the programs, and says nothing of the functional's own error.", "bonded": {"before": "Al to 2 Al and 2 Ru; Cl to 1 Ru", "top": "Al to 2 Al and 2 Ru; Cl to 1 Ru", "after": "Al to 2 Al and 2 Ru; Cl to 2 Ru"}, "top_above_the_minimum_before_it_eV": {"our DFT code": 0.225, "VASP": 0.234, "difference": "0.009 eV, 3.9% of their mean size"}, "top_above_the_minimum_after_it_eV": {"our DFT code": 0.11, "VASP": 0.109, "difference": "0.001 eV, 0.9% of their mean size"}, "run_times": ["r²SCAN+rVV10 single point on a slab in our DFT code, with a search for lower electronic states, 3 runs (80 atoms): 106 to 383 s each on 16 vCPUs (AMD EPYC, Intel Xeon)."]}